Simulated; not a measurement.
{"series": "Adsorption of the fluoromethanes on W(110), with half a layer of O in threefold hollows (2×1)", "what_changes": "the number of F", "about": "These values are gathered from the members' own records, and the series may have further members that aren't given here. A pair of members is compared in the methods that have both. The methods disagree on it if two put it in opposite orders, each by more than any stated margin, and it's otherwise too close to tell if one is within that margin. Signs are counted likewise. A percentage is null where the mean size is within the margin. Agreement between methods doesn't show that they're right.", "quantities": [{"quantity": "adsorption energy, in eV", "methods_and_checks": ["Plane-wave PAW DFT, with one adsorbate in a periodic slab's cell. A learned potential proposed the poses, r²SCAN+rVV10 relaxed the best, and the other functionals took its lowest structure, which they relaxed again on metals and left as it was elsewhere, so another form may be lower in them. Each value is for the lowest structure found in which the adsorbate stays whole, counted from the clean slab and the free adsorbate, and is negative for binding. A member that reacted in every start, or in effect in its lowest structure, is missing. Reactions weren't searched for and no barrier was calculated, so a member with no remark on a lower product may be only metastable too. Members can also differ in their cell, as each one's coverage shows, and unlike surfaces in their slab's thickness and in how fully they're ended."], "members": [{"member": "CH4", "note": "0.9 per nm²; no bond to the surface; its class is unchecked against measurements", "r²SCAN+rVV10": -0.2, "rev-vdW-DF2": -0.15, "vdW-DF2": -0.16}, {"member": "CHF3", "note": "0.9 per nm²; no bond to the surface; its class is unchecked against measurements", "r²SCAN+rVV10": -0.33, "rev-vdW-DF2": -0.24, "vdW-DF2": -0.27}, {"member": "CF4", "note": "0.9 per nm²; no bond to the surface; its class is unchecked against measurements", "r²SCAN+rVV10": -0.26, "rev-vdW-DF2": -0.17, "vdW-DF2": -0.2}], "agreement": {"margin": 0.05, "all methods": {"on_each_member's_sign": {"agree": 3, "disagree": 0}, "on_each_pair's_order": {"agree": 2, "disagree": 0, "too_close_to_tell": 1}}, "rev-vdW-DF2 against r²SCAN+rVV10": {"on_each_member's_sign": {"agree": 3, "disagree": 0}, "on_each_pair's_order": {"agree": 2, "disagree": 0, "too_close_to_tell": 1}, "mean_difference": 0.0767, "mean_absolute_difference_as_percent_of_the_mean_size": 29.1, "mean_absolute_difference_in_changes_between_members_as_percent_of_their_mean_size": 30.8}, "vdW-DF2 against r²SCAN+rVV10": {"on_each_member's_sign": {"agree": 3, "disagree": 0}, "on_each_pair's_order": {"agree": 2, "disagree": 0, "too_close_to_tell": 1}, "mean_difference": 0.0533, "mean_absolute_difference_as_percent_of_the_mean_size": 20.3, "mean_absolute_difference_in_changes_between_members_as_percent_of_their_mean_size": 15.4}}}]}